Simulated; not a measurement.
{"series": "Reactions of NiCp2 in the gas: exchange at Ni–Cp", "what_changes": "the other molecule", "about": "These values are gathered from the members' own records, and the series may have further members that aren't given here. A pair of members is compared in the methods that have both. The methods disagree on it if two put it in opposite orders, each by more than any stated margin, and it's otherwise too close to tell if one is within that margin. Signs are counted likewise. A percentage is null where the mean size is within the margin. Agreement between methods doesn't show that they're right.", "quantities": [{"quantity": "the reaction's enthalpy at 298 K, in kJ/mol", "methods_and_checks": ["Single points in def2-TZVPD in PySCF, on ωB97X-D3(BJ) structures (or in a few cases ωB97X-V's) that the learned potential OrbMol-v2 proposed, with harmonic thermal terms. Each is one reaction of free molecules in the gas, which was listed by rule, and the pair may react faster in another way. Against measurements on small molecules, ωB97M-V missed three of our five marks. Its reaction enthalpies are off by 7 kJ/mol on average (8%) in 27 cases with no transition metal, which passed, and by 20 (24%) in 14 with one, which missed. Its 16 rates of abstraction are off threefold on average, which passed. Its 12 other rates are off twentyfold, and their changes between like cases by 106%, which missed. The worst are its only two of transition metals: Ti(NMe2)4 with NH3 is ten million times too slow, for no known reason, and Fe(CO)4 with H2, which changes spin, 20,000 times too fast. Its 20 activation energies are off by 7 kJ/mol (42%), which missed. In that order CCSD(T), which lacks that Ti case, is off by 6%, 16%, elevenfold, eightfold and 21%. Four more cases have no calculated rate. Nearly all the rates are of silanes and germanes, and none is of Mo, W, Ru, Rh or Ir, nor of an exchange between centres, a silylation, an addition to an oxo or a transfer of O."], "members": [{"member": "NiCp2 + Al(CH3)3 → Ni(CH3)Cp + Al(CH3)2Cp (Cp is cyclopentadienyl, C5H5) (NiCp2 as a triplet) (Ni(CH3)Cp as a triplet)", "note": "Its own record has doubts.", "ωB97M-V": 108.6, "PW6B95-D3(BJ)": 106.6, "PBE0-D3(BJ)": 104.4, "r²SCAN-D4": 117.6}, {"member": "NiCp2 + AlCl3 → NiCpCl + AlCpCl2 (Cp is cyclopentadienyl, C5H5) (NiCp2 as a triplet) (NiCpCl as a triplet)", "note": "Its own record has doubts.", "ωB97M-V": 59.1, "PW6B95-D3(BJ)": 52.6, "PBE0-D3(BJ)": 50.7, "r²SCAN-D4": 66.0}, {"member": "NiCp2 + AlH3 → NiHCp + AlH2Cp (Cp is cyclopentadienyl, C5H5) (NiCp2 as a triplet) (NiHCp as a triplet)", "note": "Its own record has doubts.", "ωB97M-V": 83.6, "PW6B95-D3(BJ)": 81.7, "PBE0-D3(BJ)": 77.7, "r²SCAN-D4": 89.6}, {"member": "NiCp2 + CH3C(O)OH → Ni(CH3C(O)O)Cp + CpH (Cp is cyclopentadienyl, C5H5) (NiCp2 as a triplet) (Ni(CH3C(O)O)Cp as a triplet)", "ωB97M-V": 28.6, "PW6B95-D3(BJ)": 34.9, "PBE0-D3(BJ)": 33.6, "r²SCAN-D4": 41.9}, {"member": "NiCp2 + CH3CH2OH → Ni(CH3CH2O)Cp + CpH (Cp is cyclopentadienyl, C5H5) (NiCp2 as a triplet) (Ni(CH3CH2O)Cp as a triplet)", "ωB97M-V": 92.8, "PW6B95-D3(BJ)": 97.0, "PBE0-D3(BJ)": 91.8, "r²SCAN-D4": 91.9}, {"member": "NiCp2 + CH3OH → Ni(CH3O)Cp + CpH (Cp is cyclopentadienyl, C5H5) (NiCp2 as a triplet) (Ni(CH3O)Cp as a triplet)", "ωB97M-V": 96.6, "PW6B95-D3(BJ)": 100.4, "PBE0-D3(BJ)": 95.2, "r²SCAN-D4": 95.8}, {"member": "NiCp2 + CH3SH → Ni(CH3S)Cp + CpH (Cp is cyclopentadienyl, C5H5) (NiCp2 as a triplet) (Ni(CH3S)Cp as a triplet)", "ωB97M-V": 68.9, "PW6B95-D3(BJ)": 69.8, "PBE0-D3(BJ)": 59.8, "r²SCAN-D4": 62.3}, {"member": "NiCp2 + HBr → NiCpBr + CpH (Cp is cyclopentadienyl, C5H5) (NiCp2 as a triplet) (NiCpBr as a triplet)", "note": "Its own record has doubts.", "ωB97M-V": -6.7, "PW6B95-D3(BJ)": -3.7, "PBE0-D3(BJ)": -10.2, "r²SCAN-D4": 0.4}, {"member": "NiCp2 + HCOOH → Ni(HCOO)Cp + CpH (Cp is cyclopentadienyl, C5H5) (NiCp2 as a triplet) (Ni(HCOO)Cp as a triplet)", "ωB97M-V": 29.7, "PW6B95-D3(BJ)": 35.9, "PBE0-D3(BJ)": 34.7, "r²SCAN-D4": 43.4}, {"member": "NiCp2 + HCl → NiCpCl + CpH (Cp is cyclopentadienyl, C5H5) (NiCp2 as a triplet) (NiCpCl as a triplet)", "note": "Its own record has doubts.", "ωB97M-V": 8.1, "PW6B95-D3(BJ)": 11.9, "PBE0-D3(BJ)": 5.9, "r²SCAN-D4": 14.9}, {"member": "NiCp2 + HI → NiCpI + CpH (Cp is cyclopentadienyl, C5H5) (NiCp2 as a triplet) (NiCpI as a triplet)", "ωB97M-V": -10.8, "PW6B95-D3(BJ)": -9.8, "PBE0-D3(BJ)": -17.3, "r²SCAN-D4": -7.2}, {"member": "NiCp2 + N2H4 → Ni(NH2NH)Cp + CpH (Cp is cyclopentadienyl, C5H5) (NiCp2 as a triplet)", "note": "Its own record has doubts.", "ωB97M-V": 104.9, "PW6B95-D3(BJ)": 110.4, "PBE0-D3(BJ)": 108.7, "r²SCAN-D4": 86.8}, {"member": "NiCp2 + PH3 → Ni(PH2)Cp + CpH (Cp is cyclopentadienyl, C5H5) (NiCp2 as a triplet) (Ni(PH2)Cp as a triplet)", "ωB97M-V": 119.0, "PW6B95-D3(BJ)": 121.4, "PBE0-D3(BJ)": 108.5, "r²SCAN-D4": 117.7}, {"member": "NiCp2 + SiH4 → Ni(SiH3)Cp + CpH (Cp is cyclopentadienyl, C5H5) (NiCp2 as a triplet) (Ni(SiH3)Cp as a triplet)", "ωB97M-V": 146.4, "PW6B95-D3(BJ)": 151.3, "PBE0-D3(BJ)": 136.1, "r²SCAN-D4": 149.4}], "agreement": {"margin": 4.0, "all methods": {"on_each_member's_sign": {"agree": 13, "disagree": 0, "too_close_to_tell": 1}, "on_each_pair's_order": {"agree": 81, "disagree": 3, "too_close_to_tell": 7}}, "PW6B95-D3(BJ) against ωB97M-V": {"on_each_member's_sign": {"agree": 13, "disagree": 0, "too_close_to_tell": 1}, "on_each_pair's_order": {"agree": 88, "disagree": 0, "too_close_to_tell": 3}, "mean_difference": 2.26, "mean_absolute_difference_as_percent_of_the_mean_size": 5.4, "mean_absolute_difference_in_changes_between_members_as_percent_of_their_mean_size": 7.0}, "PBE0-D3(BJ) against ωB97M-V": {"on_each_member's_sign": {"agree": 14, "disagree": 0}, "on_each_pair's_order": {"agree": 87, "disagree": 0, "too_close_to_tell": 4}, "mean_difference": -3.51, "mean_absolute_difference_as_percent_of_the_mean_size": 8.0, "mean_absolute_difference_in_changes_between_members_as_percent_of_their_mean_size": 10.8}, "r²SCAN-D4 against ωB97M-V": {"on_each_member's_sign": {"agree": 13, "disagree": 0, "too_close_to_tell": 1}, "on_each_pair's_order": {"agree": 82, "disagree": 2, "too_close_to_tell": 7}, "mean_difference": 2.98, "mean_absolute_difference_as_percent_of_the_mean_size": 10.1, "mean_absolute_difference_in_changes_between_members_as_percent_of_their_mean_size": 15.7}}}, {"quantity": "the enthalpy of the fastest path's highest saddle over the free reactants at 298 K, in kJ/mol", "methods_and_checks": ["Single points in def2-TZVPD in PySCF, on ωB97X-D3(BJ) structures (or in a few cases ωB97X-V's) that the learned potential OrbMol-v2 proposed, with harmonic thermal terms. Each is one reaction of free molecules in the gas, which was listed by rule, and the pair may react faster in another way. Against measurements on small molecules, ωB97M-V missed three of our five marks. Its reaction enthalpies are off by 7 kJ/mol on average (8%) in 27 cases with no transition metal, which passed, and by 20 (24%) in 14 with one, which missed. Its 16 rates of abstraction are off threefold on average, which passed. Its 12 other rates are off twentyfold, and their changes between like cases by 106%, which missed. The worst are its only two of transition metals: Ti(NMe2)4 with NH3 is ten million times too slow, for no known reason, and Fe(CO)4 with H2, which changes spin, 20,000 times too fast. Its 20 activation energies are off by 7 kJ/mol (42%), which missed. In that order CCSD(T), which lacks that Ti case, is off by 6%, 16%, elevenfold, eightfold and 21%. Four more cases have no calculated rate. Nearly all the rates are of silanes and germanes, and none is of Mo, W, Ru, Rh or Ir, nor of an exchange between centres, a silylation, an addition to an oxo or a transfer of O."], "members": [{"member": "NiCp2 + Al(CH3)3 → Ni(CH3)Cp + Al(CH3)2Cp (Cp is cyclopentadienyl, C5H5) (NiCp2 as a triplet) (Ni(CH3)Cp as a triplet)", "note": "Its own record has doubts.", "ωB97M-V": 30.2, "PW6B95-D3(BJ)": 24.1, "PBE0-D3(BJ)": 25.2, "r²SCAN-D4": 25.3}, {"member": "NiCp2 + AlCl3 → NiCpCl + AlCpCl2 (Cp is cyclopentadienyl, C5H5) (NiCp2 as a triplet) (NiCpCl as a triplet)", "note": "Its own record has doubts.", "ωB97M-V": -27.7, "PW6B95-D3(BJ)": -31.5, "PBE0-D3(BJ)": -34.3, "r²SCAN-D4": -30.9}, {"member": "NiCp2 + AlH3 → NiHCp + AlH2Cp (Cp is cyclopentadienyl, C5H5) (NiCp2 as a triplet) (NiHCp as a triplet)", "note": "Its own record has doubts.", "ωB97M-V": 0.7, "PW6B95-D3(BJ)": -5.9, "PBE0-D3(BJ)": -8.1, "r²SCAN-D4": -7.8}, {"member": "NiCp2 + CH3C(O)OH → Ni(CH3C(O)O)Cp + CpH (Cp is cyclopentadienyl, C5H5) (NiCp2 as a triplet) (Ni(CH3C(O)O)Cp as a triplet)", "ωB97M-V": 70.9, "PW6B95-D3(BJ)": 76.8, "PBE0-D3(BJ)": 57.2, "r²SCAN-D4": 49.3}, {"member": "NiCp2 + CH3CH2OH → Ni(CH3CH2O)Cp + CpH (Cp is cyclopentadienyl, C5H5) (NiCp2 as a triplet) (Ni(CH3CH2O)Cp as a triplet)", "ωB97M-V": 92.1, "PW6B95-D3(BJ)": 98.3, "PBE0-D3(BJ)": 81.8, "r²SCAN-D4": 77.7}, {"member": "NiCp2 + CH3OH → Ni(CH3O)Cp + CpH (Cp is cyclopentadienyl, C5H5) (NiCp2 as a triplet) (Ni(CH3O)Cp as a triplet)", "ωB97M-V": 94.5, "PW6B95-D3(BJ)": 101.4, "PBE0-D3(BJ)": 84.1, "r²SCAN-D4": 78.6}, {"member": "NiCp2 + CH3SH → Ni(CH3S)Cp + CpH (Cp is cyclopentadienyl, C5H5) (NiCp2 as a triplet) (Ni(CH3S)Cp as a triplet)", "ωB97M-V": 75.2, "PW6B95-D3(BJ)": 72.3, "PBE0-D3(BJ)": 48.8, "r²SCAN-D4": 45.3}, {"member": "NiCp2 + HBr → NiCpBr + CpH (Cp is cyclopentadienyl, C5H5) (NiCp2 as a triplet) (NiCpBr as a triplet)", "note": "Its own record has doubts.", "ωB97M-V": 63.2, "PW6B95-D3(BJ)": 59.8, "PBE0-D3(BJ)": 45.8, "r²SCAN-D4": 45.7}, {"member": "NiCp2 + HCOOH → Ni(HCOO)Cp + CpH (Cp is cyclopentadienyl, C5H5) (NiCp2 as a triplet) (Ni(HCOO)Cp as a triplet)", "ωB97M-V": 68.8, "PW6B95-D3(BJ)": 74.2, "PBE0-D3(BJ)": 54.3, "r²SCAN-D4": 46.6}, {"member": "NiCp2 + HCl → NiCpCl + CpH (Cp is cyclopentadienyl, C5H5) (NiCp2 as a triplet) (NiCpCl as a triplet)", "note": "Its own record has doubts.", "ωB97M-V": 53.9, "PW6B95-D3(BJ)": 53.2, "PBE0-D3(BJ)": 34.4, "r²SCAN-D4": 31.9}, {"member": "NiCp2 + HI → NiCpI + CpH (Cp is cyclopentadienyl, C5H5) (NiCp2 as a triplet) (NiCpI as a triplet)", "ωB97M-V": 70.9, "PW6B95-D3(BJ)": 64.6, "PBE0-D3(BJ)": 50.5, "r²SCAN-D4": 51.6}, {"member": "NiCp2 + N2H4 → Ni(NH2NH)Cp + CpH (Cp is cyclopentadienyl, C5H5) (NiCp2 as a triplet)", "note": "Its own record has doubts.", "ωB97M-V": 132.5, "PW6B95-D3(BJ)": 138.4, "PBE0-D3(BJ)": 120.7, "r²SCAN-D4": 112.7}, {"member": "NiCp2 + PH3 → Ni(PH2)Cp + CpH (Cp is cyclopentadienyl, C5H5) (NiCp2 as a triplet) (Ni(PH2)Cp as a triplet)", "ωB97M-V": 137.2, "PW6B95-D3(BJ)": 131.8, "PBE0-D3(BJ)": 104.2, "r²SCAN-D4": 100.4}, {"member": "NiCp2 + SiH4 → Ni(SiH3)Cp + CpH (Cp is cyclopentadienyl, C5H5) (NiCp2 as a triplet) (Ni(SiH3)Cp as a triplet)", "ωB97M-V": 169.9, "PW6B95-D3(BJ)": 163.7, "PBE0-D3(BJ)": 142.1, "r²SCAN-D4": 136.4}], "agreement": {"margin": 4.0, "all methods": {"on_each_member's_sign": {"agree": 13, "disagree": 0, "too_close_to_tell": 1}, "on_each_pair's_order": {"agree": 80, "disagree": 5, "too_close_to_tell": 6}}, "PW6B95-D3(BJ) against ωB97M-V": {"on_each_member's_sign": {"agree": 13, "disagree": 0, "too_close_to_tell": 1}, "on_each_pair's_order": {"agree": 84, "disagree": 2, "too_close_to_tell": 5}, "mean_difference": -0.793, "mean_absolute_difference_as_percent_of_the_mean_size": 6.6, "mean_absolute_difference_in_changes_between_members_as_percent_of_their_mean_size": 10.5}, "PBE0-D3(BJ) against ωB97M-V": {"on_each_member's_sign": {"agree": 13, "disagree": 0, "too_close_to_tell": 1}, "on_each_pair's_order": {"agree": 82, "disagree": 3, "too_close_to_tell": 6}, "mean_difference": -16.1, "mean_absolute_difference_as_percent_of_the_mean_size": 20.7, "mean_absolute_difference_in_changes_between_members_as_percent_of_their_mean_size": 16.4}, "r²SCAN-D4 against ωB97M-V": {"on_each_member's_sign": {"agree": 13, "disagree": 0, "too_close_to_tell": 1}, "on_each_pair's_order": {"agree": 80, "disagree": 2, "too_close_to_tell": 9}, "mean_difference": -19.2, "mean_absolute_difference_as_percent_of_the_mean_size": 24.8, "mean_absolute_difference_in_changes_between_members_as_percent_of_their_mean_size": 19.2}}}]}